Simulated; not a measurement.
{"property": "nucleation of a metal on a surface: a small cluster, flat against heaped", "metal": "Sb", "atoms": 5, "substrate": "bare cubic TaN(100), distorted", "series": ["Sb clusters on bare cubic TaN(100), distorted, by the number of atoms", "Clusters of 5 atoms on bare cubic TaN(100), distorted, by the metal", "Clusters of 5 Sb atoms, by the substrate"], "slab": "The slab was cut from the bulk crystal, with 3 atomic layers. The lowest is held at the bulk's places. Its cell has 96 atoms. Real cubic TaN has vacancies. This perfect, thin slab distorts, which in r²SCAN+rVV10 lifts one top N in four and lowers the energy by about 0.17 eV for each top Ta. That pattern is this cell's, not a measured one, and another functional or an adsorbate can change it. ", "method": "Plane-wave PAW DFT, with a dipole correction, a 3×3 k-mesh and 0.15 eV of Gaussian smearing, from which the energies are extrapolated to none. PBEsol (cutoff 510 eV) chose the structures. r²SCAN+rVV10 (510 eV) and RPBE (510 eV) relaxed those again wherever they give a value, with no wider search. All are on r²SCAN+rVV10's lattice. In the DFT code each final energy had a search for lower electronic states with collinear spins, which doesn't try every magnetic order. There is no spin–orbit, zero-point or thermal term, and no vibrations were calculated. The free atom is in each method's lowest state, which needn't be the real atom's.", "search": "The learned potentials PET-MAD-S v1.6.0 and PET-OMat-S v1.0.0 (with D3) and a third one relaxed 490 random, grown and altered starts, and any that split or came within 4.3 Å of its periodic image was dropped. PBEsol at 450 eV on a 2×2 k-mesh shifted off Γ began to relax 25 of their low structures, and went on with 8, of which 3 had the full settings. A potential also chose some of the relaxations' steps, but every structure here ends on DFT's own forces (at most 0.06 eV/Å, or 0.08 in the other relaxed methods). In r²SCAN+rVV10 and RPBE the lone adatom is a lower one, at another site or spin than the one that is printed, from a separate search for its diffusion in the same cell. The clusters had no such search, so that is left out of the agreement on the binding's sign.", "definitions": "A cluster is heaped if an atom sits on top of others, or stands over 1.2 Å above one and clearly further from the slab, so an upright one counts. Any other is called flat, and can be tilted, puckered or even three-dimensional. Either may be a saddle. One under which a bond of the slab has parted counts apart, as reacted. Reactions, alloying and defects weren't searched for. But for their difference, the energies are of the lower of flat and heaped, and a positive binding is a gain.", "known_errors": "This method missed our own marks against measurements. In r²SCAN+rVV10, dimers' binding on metals had a median error of 47% (0.09 eV; always guessing the measured median gives 34%), too strong in 6 of 14, with the right sign in 10 of 11 changes over 0.1 eV. Lone atoms' binding, nearly all on metals, had a median error of 26% (0.53 eV; always guessing the measured median gives 15%), too strong in 21 of 26, with the right sign in 48 of 62 changes over 0.1 eV. Whether the flat cluster of six is the lower gave the observed wetting in 50 of 59 pairs, and wrongly said 'wets' in 9 and 'does not wet' in 0, while guessing that metals alone are wetted gets 50. No nitride, silica or passivated face was among these. A search of twice the effort from another seed, on 25 random pairs of this sort, ended over 0.1 eV lower for 8 of 129 structures and as much higher for 1 (by at most 1.2 eV, or 11% of that one's binding against free atoms). It found 6 forms that the first hadn't, and missed 3. With a denser mesh (and a metal one layer thicker) or a wider sheet, the binding per atom of 12 clusters of four against free atoms moved by at most 0.09 eV (2%). Heaped less flat moved by at most 0.11 eV (10% of its mean size), but for one case whose new search missed the lowest heap, by 2.0 eV.", "doubts": ["Some of these results are doubtful; see the notes after them."], "energies_eV": {"heaped less flat, for the whole cluster (positive if flat is lower)": {"PBEsol": 0.73, "r²SCAN+rVV10": 0.71, "RPBE": 0.69}, "binding per atom, against lone adatoms": {"PBEsol": 0.31, "r²SCAN+rVV10": 0.33, "RPBE": 0.44}, "binding of the last atom, against a lone adatom": {"PBEsol": 0.03, "r²SCAN+rVV10": 0.12, "RPBE": 0.17}, "binding per atom, against free atoms": {"PBEsol": 3.56, "r²SCAN+rVV10": 3.4, "RPBE": 2.76}, "binding against two clusters, of 3 and 2 atoms": {"PBEsol": 0.2, "r²SCAN+rVV10": 0.09, "RPBE": 0.21}}, "agreement_on_the_sign": {"heaped less flat, for the whole cluster (positive if flat is lower)": "all 3 methods agree"}, "structures_in_PBEsol": {"surface_cell_ang": [[12.41, 0.0], [0.0, 12.41]], "flat": {"shape": "planar", "raised_atoms": 0, "distances_between_neighbours_ang": [2.82, 2.96, 2.97, 3.05, 3.13, 3.14], "each_atom's_nearest_in_the_slab_ang": ["Ta 2.88, Ta 3.03, N 3.25, N 3.29", "Ta 2.90, Ta 3.00, N 3.19, N 3.24", "Ta 2.89, Ta 3.05, N 3.25, N 3.25", "Ta 2.79", "Ta 2.90, Ta 2.97, N 3.17, N 3.29"], "heights_over_the_clean_slab's_highest_atom_but_H_ang": [2.47, 2.43, 2.47, 2.52, 2.43], "largest_move_of_a_slab_atom_but_H_ang": 0.75, "bader_charge_e": -1.12, "atoms'_Hirshfeld_moments_muB": [0.0, 0.0, 0.0, 0.0, 0.0], "moment_of_the_cell_muB": 0.0, "work_function_eV": 4.39, "binding_within_the_cluster_lifted_off_and_frozen_eV": 9.12, "binding_of_that_frozen_cluster_to_the_slab_eV": 8.66, "distance_to_its_periodic_image_ang": 8.0, "atoms_from_its_middle_ang": ["Sb -0.55 1.61 0.01", "Sb -0.68 -2.69 -0.03", "Sb 1.60 -0.55 0.01", "Sb 2.32 2.33 0.06", "Sb -2.68 -0.70 -0.03"], "nearest_slab_atoms_ang": ["Ta 2.52 2.62 -2.71", "Ta -0.56 2.44 -2.75", "Ta 2.44 -0.59 -2.75", "Ta -0.58 -3.64 -2.77", "Ta -3.67 -0.60 -2.76", "Ta -0.58 -0.54 -2.13", "N -2.10 -2.08 -2.83", "N 0.92 -2.07 -2.78", "N 0.94 0.94 -2.80", "N -2.15 0.99 -2.80"]}, "heaped": {"shape": "three-dimensional", "raised_atoms": 1, "distances_between_neighbours_ang": [2.81, 2.83, 2.84, 2.84, 3.17], "each_atom's_nearest_in_the_slab_ang": ["Ta 2.87, N 3.01, Ta 3.15", "N 4.39", "Ta 2.88, Ta 2.89, N 3.15, N 3.21", "N 2.76, Ta 2.90, Ta 3.03", "N 2.78, Ta 2.84, Ta 2.98"], "heights_over_the_clean_slab's_highest_atom_but_H_ang": [2.36, 4.07, 2.38, 2.21, 2.34], "largest_move_of_a_slab_atom_but_H_ang": 0.67, "bader_charge_e": -0.94, "atoms'_Hirshfeld_moments_muB": [0.0, 0.0, 0.0, 0.0, 0.0], "moment_of_the_cell_muB": 0.0, "work_function_eV": 4.16, "binding_within_the_cluster_lifted_off_and_frozen_eV": 9.74, "binding_of_that_frozen_cluster_to_the_slab_eV": 7.32, "distance_to_its_periodic_image_ang": 6.9, "atoms_from_its_middle_ang": ["Sb -1.43 -1.34 -0.31", "Sb 0.69 -0.57 1.40", "Sb -2.92 1.04 -0.29", "Sb 2.81 -0.81 -0.46", "Sb 0.85 1.67 -0.34"], "nearest_slab_atoms_ang": ["N 3.83 -0.60 -3.02", "N 0.57 2.51 -2.98", "Ta -0.97 0.96 -2.41", "Ta -0.90 -2.12 -3.02", "Ta -4.05 0.91 -2.94", "Ta 2.15 -2.07 -2.98", "Ta 2.15 0.86 -2.89", "N -2.48 -0.59 -3.03", "N -2.44 2.57 -3.01"]}}, "lone_adatom": {"binding_against_the_free_atom_eV": {"PBEsol": 3.24, "r²SCAN+rVV10": 3.07, "RPBE": 2.32}, "in_PBEsol": {"each_atom's_nearest_in_the_slab_ang": ["N 2.21"], "heights_over_the_clean_slab's_highest_atom_but_H_ang": [1.79], "largest_move_of_a_slab_atom_but_H_ang": 0.2, "bader_charge_e": -0.16, "atoms'_Hirshfeld_moments_muB": [0.0], "moment_of_the_cell_muB": 0.0, "work_function_eV": 3.57}}, "free_atom's_unpaired_electrons": {"PBEsol": 3.0, "r²SCAN+rVV10": 3.0, "RPBE": 3.0}, "clean_slab_in_PBEsol": {"work_function_eV": 3.39}, "other_runs": "Those of the lone adatom, the clean slab and the other references are in this pair's record of two atoms, and each smaller cluster's in its own.", "notes_on_the_results": {"doubts": ["With 5 Sb a learned potential gave a lower structure that came too near its periodic image, such as an endless chain, so a larger cell may hold a lower and longer shape.", "The clean slab is magnetic in r²SCAN+rVV10, which may be an artefact, and the energies there include whatever of that magnetism the metal quenches."]}, "run_times": ["relaxations with a learned potential, and not DFT, 5 runs (101 atoms): 1 to 32 s each on one shared H100.", "search for a cluster's structures on the learned potential PET-MAD-S v1.6.0 (101 atoms): 304 s on 8 vCPUs (Intel Xeon).", "search for a cluster's structures on the learned potential PET-OMat-S v1.0.0 (101 atoms): 646 s on 8 vCPUs (AMD EPYC).", "PBEsol points of a first look at a cluster, in the DFT code, 6 runs (101 atoms): 119 to 217 s each on 8 vCPUs (AMD EPYC, AMD EPYC 9755, Intel Xeon).", "PBEsol points of a first look at a cluster (first steps chosen on PET-MAD-S v1.6.0, corrected to them), in the DFT code, 11 runs (101 atoms): 131 to 603 s each on 8 vCPUs (AMD EPYC, AMD EPYC 9755, Intel Xeon).", "PBEsol points of a first look at a cluster (first steps chosen on PET-OMat-S v1.0.0, corrected to them), in the DFT code, 8 runs (101 atoms): 129 to 285 s each on 8 vCPUs (AMD EPYC, AMD EPYC 9755, Intel Xeon).", "PBEsol points that relax a cluster (first steps chosen on PET-MAD-S v1.6.0, corrected to them), in the DFT code, 4 runs (101 atoms): 330 to 581 s each on 8 vCPUs (AMD EPYC, AMD EPYC 9755, Intel Xeon).", "PBEsol points that relax a cluster, in the DFT code, 3 runs (101 atoms): 193 to 276 s each on 8 vCPUs (AMD EPYC, AMD EPYC 9755).", "PBEsol points that relax a cluster (first steps chosen on PET-OMat-S v1.0.0, corrected to them), in the DFT code (101 atoms): 708 s on 8 vCPUs (Intel Xeon).", "PBEsol points that relax a cluster, with the search for lower states, in the DFT code, 2 runs (101 atoms): 671 to 981 s each on 32 vCPUs (AMD EPYC, AMD EPYC 9755).", "PBEsol points that relax a cluster, with the search for lower states (first steps chosen on PET-OMat-S v1.0.0, corrected to them), in the DFT code (101 atoms): 1,438 s on 32 vCPUs (Intel Xeon).", "r²SCAN+rVV10 points that relax a cluster, with the search for lower states, in the DFT code, 2 runs (101 atoms): 3,326 to 6,756 s each on 32 vCPUs (AMD EPYC, AMD EPYC 9755).", "RPBE points that relax a cluster, with the search for lower states, in the DFT code, 2 runs (101 atoms): 3,069 to 3,310 s each on 32 vCPUs (AMD EPYC, AMD EPYC 9755).", "PBEsol single points of a cluster lifted off its slab, with the search for lower states, in the DFT code, 2 runs (5 atoms): 37 to 75 s each on 8 vCPUs (AMD EPYC 9755)."]}